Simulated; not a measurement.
{"formula": "In4S3", "space_group": "Pnnm", "property": "orbital make-up of the electronic states", "method": {"name": "r²SCAN+rVV10, with Löwdin's projections of the states", "program": "our DFT code", "known_error": "In our tests on 61 crystals, our DFT code and VASP agreed within 0.05 eV on a centre and 1 point on a share nine times in ten, but another choice of orbitals often changes a share by 10 to 60% of itself, and typically moves a centre by 0.1 eV, or by 0.3 for an early metal's d and 0.7 for a metal's p."}, "notes": ["Our DFT code projects the states on free atoms' orbitals, made orthogonal by Löwdin's method, and our own script averages over energy, so counts and shares are approximate.", "A shell's centre is the mean energy of the middle 80% of its filled states, over all its element's atoms, and its marks are the means around their 10% and 90% points. Its count includes its share of the bonds, so a formally empty shell has one too.", "Energies are from the valence-band top, and states are counted down to −17 eV. A shell may have gaps between its marks, so its centre is a mean and needn't be a level. Weight in a distant band can pull a mark far out, and the centre too.", "The shares of the highest filled and the lowest empty state are means over any states that are degenerate with them. Those within 0.3 eV can differ, since a flatter band nearby can outweigh that state.", "The rest of the states lies in shells that aren't named, such as most elements' outer s, or in no orbital, as between the atoms.", "These states are calculated without spin–orbit coupling, which would split In 5p."], "caution": "The crystal's structure or ground state is in some doubt; see the notes after the results.", "values": {"filled_shells": {"In 5s": {"electrons_per_atom": 1.2, "centre_eV": -4.61, "lower_mark_eV": -8.7, "upper_mark_eV": -0.8}, "In 5p": {"electrons_per_atom": 1.5, "centre_eV": null, "lower_mark_eV": null, "upper_mark_eV": -1.1}, "S 3p": {"electrons_per_atom": 4.6, "centre_eV": -3.14, "lower_mark_eV": -5.8, "upper_mark_eV": -1.2}}, "shares_within_0.3_eV_of_the_valence_band_top_percent": {"In 5s": 41, "S 3p": 40, "In 5p": 15, "the rest": 3}, "shares_within_0.3_eV_of_the_conduction_band_bottom_percent": {"In 5s": 36, "In 5p": 32, "S 3p": 15, "the rest": 18}, "shares_of_the_highest_filled_state_percent": {"S 3p": 41, "In 5s": 36, "In 5p": 18, "the rest": 5}, "shares_of_the_lowest_empty_state_percent": {"In 5s": 35, "In 5p": 34, "S 3p": 10, "the rest": 21}}, "structure": {"cell": {"a": 12.132, "b": 14.986, "c": 3.9}, "sites": [["In", "4g", 0.0274, 0.1889, 0], ["In", "4g", 0.106, 0.4242, 0], ["In", "4g", 0.1412, 0.0288, 0], ["In", "4g", 0.1618, 0.7062, 0], ["S", "4g", 0.3394, 0.095, 0], ["S", "4g", 0.3368, 0.4242, 0], ["S", "4g", 0.3573, 0.766, 0]], "relaxed_in": "r²SCAN+rVV10", "starting_structure": "a guess, made by putting other elements into another crystal's structure, and relaxing or resizing it with learned potentials"}, "ground_state": {"method": "r²SCAN+rVV10", "program": "our DFT code", "energy_above_hull_meV_per_atom": 21, "magnetic_order": "none"}, "notes_on_the_results": {"notes": ["Part of In 5p lies far down, among the s bands, which pull its lower mark down to −12.9 eV, and can pull its centre too, which comes out at −4.43 eV, so neither is given as a value.", "The remaining notes are on the crystal's structure and ground state.", "At its size, the gap in r²SCAN+rVV10 is typically 20 to 40% too narrow, by our tests, and can be under half the real one."]}, "run_times": {"this_property": ["Our DFT code, r²SCAN+rVV10 single point with density of states (28 atoms, 72 k-points, 280-point k-mesh for the density of states): 2.7 min on 16 vCPUs (Intel Xeon)."]}}